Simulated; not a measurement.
{"material": "P6₃/mmc Ti₂InN(0001) on I4/m Ga₂Te₅(100)", "family": "metals on semiconductors and insulators", "design": {"substrate": "Ga2Te5", "film": "Ti2InN", "fit": 1}, "method": "One abrupt interface between two stoichiometric slabs in vacuum, at 0 K, with the film strained to the substrate. Indices are on the axes of each space group's standard setting. Each crystal was relaxed beforehand in r²SCAN+rVV10 in VASP. The learned potential PET-MAD ranked its faces and endings, and with D3 chose the arrangement, and but for magnetic metals and some other magnets set the film's thinning and inner displacements and each slab's far face, which DFT holds as they are. r²SCAN+rVV10 in our DFT code (PAW, 480 eV, dipole correction) relaxed up to 6 Å on each side of the interface, and the same atoms of each slab alone, for up to three pairs of endings. The values are those of the pair with the highest work of separation less the cost of its two cuts, which is the potential's less what the bare slabs gain in DFT. Band edges are those of the unstrained bulk crystals in HSE06, plus any spin–orbit shift from r²SCAN in VASP, lined up by the atoms' potentials in each slab's middle, and followed to the interface along any field there.", "check_against_measurements": {"summary": "The barriers were compared with published measurements on 249 pairs, whatever face was measured and with a pair's two barriers related by its measured gap, and were 0.45 eV off for electrons and 0.53 for holes (root mean square), with the largest misses on wide gaps. Their differences between two substrates under one metal beat predicting none, though for electrons only narrowly without the gaps of over 5 eV, but those between two metals on one substrate didn't: they were 0.44 eV off against 0.38, though 70% of those measured at 0.2 eV or more had the right sign. The works were compared with those of 62 pairs, mostly from liquid drops on ceramics or glass and then raised by 28% (the median by which the solid metals' calculated surface energies exceed their liquids' measured surface tensions), and were 0.76 J/m² too high on average, most of all on nitrides, SiC and diamond, and their differences were worse than predicting none (1.04 against 0.54 J/m²). The dipole is unchecked. Where two metals' barriers were calculated to differ by 0.65 eV or more, the measured difference was typically a third of that, so a ranking of metals is the calculation's, and may not hold in real contacts. The 25 electron barriers that were calculated at 0.6 eV or less, with 1.5 eV or more for holes, were 0.5 eV too low on average. About a fifth of the library was added after this comparison: most of its magnets, ordered alloys and semimetals, every crystal of over 24 atoms, and those with Pr, Nd or a noble gas. Eleven electron barriers with those metals, seven of them Cr's, were then 0.77 eV off, or 0.43 without Cr on BN, which was 2.2 eV too low. Three more were stopped unfinished.", "properties": {"electron barrier": {"bar": "missed, with an error in a change of substrate of 0.63 eV, against a bar of 0.40 and 1.31 for predicting no change", "least_change_taken_as_resolved": "0.65 eV"}, "hole barrier": {"bar": "missed, with an error in a change of substrate of 0.80 eV, against a bar of 0.40 and 1.71 for predicting no change", "least_change_taken_as_resolved": "0.8 eV"}}, "failed": {"a barrier's change between two metals on one substrate": "an error of 0.44 eV, against a bar of 0.40 and 0.38 for predicting no change", "work of separation": "an error in a change of 1.04 J/m², against a bar of 0.45 and 0.54 for predicting no change"}}, "known_limit": "Against measurements of liquid metals on crystals with a gap, this method's works of separation did worse than predicting no change. They are those of ideal, clean faces, and can be many times the measured ones, above all on diamond, SiC and nitrides.", "warnings": ["Nothing tests how far the two crystals would react in time, or whether this interface could be grown. Other faces, endings or oxygen contents can give very different values."], "caution": "Some of these results are doubtful; see the notes after them.", "substrate": {"formula": "Ga2Te5", "space_group": "I4/m", "lattice_lengths_A": [8.016, 8.016, 6.861], "face": "(100)", "cells_in_the_ending": 1, "outer_planes_before_relaxing": "Te₂, Ga₂Te at 1.5 Å, Te₂ at 2.9 Å", "on_the_relaxed_bare_face": "each element's outermost atom lies at a depth of 0.0 Å for Te and 1.4 Å for Ga", "hse06_gap_eV": 1.5, "r2scan_rvv10_gap_without_spin_orbit_coupling_eV": 1.18, "spin_orbit_coupling_included": true, "bare_ionisation_energy_eV": 5.89, "bare_electron_affinity_eV": 4.4}, "film": {"formula": "Ti2InN", "space_group": "P6_3/mmc", "lattice_lengths_A": [3.065, 3.065, 13.999], "face": "(0001)", "cells_in_the_ending": 1, "outer_planes_before_relaxing": "Ti, N at 1.1 Å, Ti at 2.2 Å", "on_the_relaxed_bare_face": "each element's outermost atom lies at a depth of 0.0 Å for Ti, 1.1 Å for N and 4.6 Å for In", "note": "The lattice lengths are the unstrained crystal's, and the bare levels the strained film's.", "bare_work_function_eV": 4.82}, "fit": "14 cells of Ti₂InN(0001) on 2 of Ga₂Te₅(100), with [5-4-10] along [010], in 110.0 Å² and 196 atoms; the film is strained by −1.1% and −2.3% in the plane and +1.2% along its normal", "values": {"electron_barrier_eV": 0.75, "hole_barrier_eV": 0.75, "work_of_separation_J_per_m2": 2.55, "shortest_distance_across_A": 2.61, "interface_dipole_eV": -0.33}, "standard_errors": {}, "definitions": {"electron_barrier_eV": "The substrate's conduction edge less the Fermi level.", "hole_barrier_eV": "The Fermi level less the substrate's valence edge.", "work_of_separation_J_per_m2": "The energy to part the interface into two relaxed slabs, with the film still strained.", "shortest_distance_across_A": "The shortest distance between an atom of the substrate and one of the film.", "interface_dipole_eV": "How far joining raises the film's levels against the substrate's, from where a common vacuum level puts them."}, "search": ["the learned potential PET-MAD, with D3's dispersion, relaxed 32 placings of 2 pairs of endings, and has a work of separation of 2.88 J/m² for this one", "Ga₂Te₅ ends, before relaxing and in one cell of its face, in Te₂, Ga₂Te at 1.5 Å, Te₂ at 2.9 Å", "Ti₂InN ends, before relaxing and in one cell of its face, in Ti, N at 1.1 Å, Ti at 2.2 Å"], "other_endings": [], "bonding": "shortest distance across 2.61 Å (Ti–Te, the film's atom first); contacts within 1.17 times their covalent radii and 0.7 Å of both atoms' shortest: Ti–Te 16.4 per nm² at 2.61–3.18 Å, Ti–Ga 2.7 per nm² at 2.78–3.21 Å", "structure": {"cell_A": [[0.0, 8.016, 0.0], [-13.723, 0.0, 0.0], [0.0, 0.0, 50.4]], "symbols": "Te Te Ga Ga Te Te Te Te Te Ga Ga Te Te Te Te Te Ga Ga Te Te Te Te Te Ga Ga Te Te Te Te Te Ga Ga Te Te Te Te Te Ga Ga Te Te Te Te Te Ga Ga Te Te Te Te Te Ga Ga Te Te Te Te Te Ga Ga Te Te Te Te Te Ga Ga Te Te Te Te Te Ga Ga Te Te Te Te Te Ga Ga Te Te Te In Ti N Ti In Ti N Ti In Ti N Ti In Ti N Ti In Ti N Ti In Ti N Ti In Ti N Ti In Ti N Ti In Ti N Ti In Ti N Ti In Ti N Ti In Ti N Ti In Ti N Ti In Ti N Ti In Ti N Ti In Ti N Ti In Ti N Ti In Ti N Ti In Ti N Ti In Ti N Ti In Ti N Ti In Ti N Ti In Ti N Ti In Ti N Ti In Ti N Ti In Ti N Ti In Ti N Ti In Ti N Ti", "substrate_atoms": 84, "positions_from_the_learned_potential_A": [[-3.43, 1.29, 6.91], [-6.86, 6.47, 6.83], [-5.19, 7.83, 8.24], [-1.67, 7.83, 8.24], [-3.43, 3.82, 8.52], [-0.0, 1.38, 9.62], [-3.43, 6.61, 9.84], [-6.86, 5.33, 10.79], [-3.43, 2.45, 10.93], [-1.72, 4.01, 12.27], [-5.15, 4.01, 12.27], [-6.86, 0.0, 12.27], [-3.43, 5.49, 13.64], [-6.86, 2.64, 13.76], [-3.43, 1.36, 14.8], [-6.86, 6.53, 14.92], [-5.15, 0.0, 16.28], [-1.72, 0.0, 16.28], [-3.43, 4.01, 16.28], [-6.86, 1.48, 17.65], [-3.43, 6.65, 17.77], [-6.86, 5.37, 18.81], [-3.43, 2.52, 18.93], [-1.72, 4.01, 20.29], [-5.15, 4.01, 20.29], [-6.86, 0.0, 20.29], [-3.43, 5.49, 21.65], [-6.86, 2.64, 21.78], [-3.43, 1.36, 22.81], [-6.86, 6.53, 22.94], [-5.15, 0.0, 24.3], [-1.72, 0.0, 24.3], [-3.43, 4.01, 24.3], [-6.88, 1.29, 25.77], [-3.47, 6.63, 25.78], [-7.32, 4.97, 27.11], [-3.53, 2.32, 26.94], [-1.07, 3.23, 27.15], [-5.18, 4.02, 28.13], [-6.21, 6.97, 29.78], [-3.25, 5.11, 29.7], [-6.7, 2.27, 29.65], [-10.29, 1.29, 6.91], [-0.0, 6.47, 6.83], [-12.05, 7.83, 8.24], [-8.53, 7.83, 8.24], [-10.29, 3.82, 8.52], [-6.86, 1.38, 9.62], [-10.29, 6.61, 9.84], [-0.0, 5.33, 10.79], [-10.29, 2.45, 10.93], [-8.58, 4.01, 12.27], [-12.01, 4.01, 12.27], [0.0, 0.0, 12.27], [-10.29, 5.49, 13.64], [0.0, 2.64, 13.76], [-10.29, 1.36, 14.8], [0.0, 6.53, 14.92], [-12.01, 0.0, 16.28], [-8.58, 0.0, 16.28], [-10.29, 4.01, 16.28], [0.0, 1.48, 17.65], [-10.29, 6.65, 17.77], [0.0, 5.37, 18.81], [-10.29, 2.52, 18.93], [-8.58, 4.01, 20.29], [-12.01, 4.01, 20.29], [0.0, 0.0, 20.29], [-10.29, 5.49, 21.65], [0.0, 2.64, 21.78], [-10.29, 1.36, 22.81], [0.0, 6.53, 22.94], [-12.01, 0.0, 24.3], [-8.58, 0.0, 24.3], [-10.29, 4.01, 24.3], [-13.71, 1.12, 25.98], [-10.31, 6.66, 25.75], [-0.3, 5.63, 26.79], [-10.4, 2.9, 27.39], [-8.82, 4.23, 29.31], [-11.64, 5.14, 27.63], [-0.5, 7.89, 29.75], [-10.63, 6.92, 29.57], [-13.19, 3.23, 29.73], [-2.1, 2.33, 43.57], [-3.41, 1.2, 41.1], [-1.77, 0.63, 39.97], [-2.1, 2.34, 38.84], [-3.4, 1.2, 36.47], [-2.1, 2.32, 34.12], [-1.78, 0.59, 33.01], [-3.38, 1.18, 31.88], [-4.06, 4.62, 43.57], [-5.37, 3.49, 41.1], [-3.73, 2.92, 39.97], [-4.06, 4.63, 38.84], [-5.36, 3.49, 36.47], [-4.08, 4.61, 34.12], [-3.74, 2.91, 32.99], [-5.35, 3.48, 31.79], [-3.08, 7.48, 43.57], [-4.39, 6.35, 41.1], [-2.75, 5.78, 39.97], [-3.08, 7.5, 38.84], [-4.38, 6.36, 36.47], [-3.1, 7.49, 34.13], [-2.78, 5.73, 33.06], [-4.4, 6.38, 31.87], [-7.0, 4.04, 43.57], [-8.31, 2.92, 41.1], [-6.67, 2.34, 39.97], [-7.0, 4.06, 38.84], [-8.3, 2.92, 36.47], [-7.0, 4.07, 34.1], [-6.67, 2.38, 33.01], [-8.31, 2.96, 31.78], [-6.02, 6.91, 43.57], [-7.33, 5.78, 41.1], [-5.69, 5.21, 39.97], [-6.02, 6.92, 38.84], [-7.32, 5.78, 36.47], [-6.02, 6.93, 34.12], [-5.7, 5.21, 32.97], [-7.33, 5.79, 31.88], [-5.04, 1.75, 43.57], [-6.35, 0.63, 41.1], [-4.71, 0.05, 39.97], [-5.04, 1.77, 38.84], [-6.34, 0.63, 36.47], [-5.03, 1.78, 34.11], [-4.72, 0.07, 33.01], [-6.34, 0.67, 31.89], [-9.94, 3.47, 43.57], [-11.25, 2.34, 41.1], [-9.61, 1.77, 39.97], [-9.94, 3.49, 38.84], [-11.24, 2.35, 36.47], [-9.96, 3.48, 34.07], [-9.61, 1.77, 32.91], [-11.25, 2.37, 31.77], [-8.96, 6.34, 43.57], [-10.27, 5.21, 41.1], [-8.63, 4.63, 39.97], [-8.96, 6.35, 38.84], [-10.26, 5.21, 36.47], [-8.97, 6.36, 34.09], [-8.64, 4.63, 33.01], [-10.22, 5.2, 31.75], [-7.98, 1.18, 43.57], [-9.29, 0.05, 41.1], [-7.65, 7.5, 39.97], [-7.98, 1.2, 38.84], [-9.28, 0.06, 36.47], [-8.0, 1.21, 34.08], [-7.65, 7.51, 32.98], [-9.28, 0.04, 31.8], [-12.88, 2.9, 43.57], [-0.47, 1.77, 41.1], [-12.56, 1.2, 39.97], [-12.88, 2.92, 38.84], [-0.46, 1.77, 36.47], [-12.85, 2.89, 34.09], [-12.56, 1.19, 32.9], [-0.5, 1.74, 31.84], [-11.9, 5.76, 43.57], [-13.21, 4.63, 41.1], [-11.58, 4.06, 39.97], [-11.9, 5.78, 38.84], [-13.2, 4.64, 36.47], [-11.87, 5.78, 34.08], [-11.57, 4.07, 32.93], [-13.24, 4.66, 31.94], [-10.92, 0.61, 43.57], [-12.23, 7.5, 41.1], [-10.59, 6.92, 39.97], [-10.92, 0.62, 38.84], [-12.22, 7.5, 36.47], [-10.92, 0.64, 34.05], [-10.58, 6.93, 32.95], [-12.25, 7.46, 31.79], [-1.12, 5.19, 43.57], [-2.43, 4.06, 41.1], [-0.79, 3.49, 39.97], [-1.12, 5.21, 38.84], [-2.42, 4.06, 36.47], [-1.11, 5.2, 34.15], [-0.76, 3.47, 33.05], [-2.38, 3.98, 31.92], [-0.14, 0.04, 43.57], [-1.45, 6.92, 41.1], [-13.54, 6.35, 39.97], [-0.14, 0.05, 38.84], [-1.44, 6.93, 36.47], [-0.13, 0.06, 34.1], [-13.55, 6.38, 33.02], [-1.52, 6.85, 31.9]], "relaxed_positions_A": [[-3.43, 1.29, 6.91], [-6.86, 6.47, 6.83], [-5.19, 7.83, 8.24], [-1.67, 7.83, 8.24], [-3.43, 3.82, 8.52], [-0.0, 1.38, 9.62], [-3.43, 6.61, 9.84], [-6.86, 5.33, 10.79], [-3.43, 2.45, 10.93], [-1.72, 4.01, 12.27], [-5.15, 4.01, 12.27], [-6.86, 0.0, 12.27], [-3.43, 5.49, 13.64], [-6.86, 2.64, 13.76], [-3.43, 1.36, 14.8], [-6.86, 6.53, 14.92], [-5.15, 0.0, 16.28], [-1.72, 0.0, 16.28], [-3.43, 4.01, 16.28], [-6.86, 1.48, 17.65], [-3.43, 6.65, 17.77], [-6.86, 5.37, 18.81], [-3.43, 2.52, 18.93], [-1.72, 4.01, 20.29], [-5.15, 4.01, 20.29], [-6.86, 0.0, 20.29], [-3.43, 5.49, 21.65], [-6.86, 2.64, 21.78], [-3.43, 1.36, 22.81], [-6.86, 6.53, 22.94], [-5.15, 0.0, 24.3], [-1.72, 0.0, 24.3], [-3.43, 4.01, 24.3], [-6.88, 1.36, 25.69], [-3.47, 6.62, 25.77], [-7.28, 4.97, 27.17], [-3.49, 2.37, 26.96], [-1.02, 3.24, 27.22], [-5.16, 3.99, 28.29], [-6.14, 6.96, 29.76], [-3.14, 5.18, 29.69], [-6.77, 2.19, 29.63], [-10.29, 1.29, 6.91], [-0.0, 6.47, 6.83], [-12.05, 7.83, 8.24], [-8.53, 7.83, 8.24], [-10.29, 3.82, 8.52], [-6.86, 1.38, 9.62], [-10.29, 6.61, 9.84], [-0.0, 5.33, 10.79], [-10.29, 2.45, 10.93], [-8.58, 4.01, 12.27], [-12.01, 4.01, 12.27], [0.0, 0.0, 12.27], [-10.29, 5.49, 13.64], [0.0, 2.64, 13.76], [-10.29, 1.36, 14.8], [0.0, 6.53, 14.92], [-12.01, 0.0, 16.28], [-8.58, 0.0, 16.28], [-10.29, 4.01, 16.28], [0.0, 1.48, 17.65], [-10.29, 6.65, 17.77], [0.0, 5.37, 18.81], [-10.29, 2.52, 18.93], [-8.58, 4.01, 20.29], [-12.01, 4.01, 20.29], [0.0, 0.0, 20.29], [-10.29, 5.49, 21.65], [0.0, 2.64, 21.78], [-10.29, 1.36, 22.81], [0.0, 6.53, 22.94], [-12.01, 0.0, 24.3], [-8.58, 0.0, 24.3], [-10.29, 4.01, 24.3], [-13.71, 1.12, 25.97], [-10.3, 6.64, 25.73], [-0.21, 5.61, 26.73], [-10.32, 2.88, 27.21], [-8.77, 4.29, 29.38], [-11.61, 5.07, 27.75], [-0.58, 7.96, 29.72], [-10.68, 7.05, 29.54], [-12.99, 3.17, 29.68], [-2.12, 2.31, 43.6], [-3.43, 1.18, 41.13], [-1.79, 0.61, 40.0], [-2.12, 2.33, 38.87], [-3.42, 1.19, 36.5], [-2.12, 2.32, 34.12], [-1.81, 0.59, 32.99], [-3.4, 1.18, 31.84], [-4.08, 4.6, 43.6], [-5.39, 3.47, 41.13], [-3.75, 2.9, 40.0], [-4.08, 4.62, 38.87], [-5.38, 3.48, 36.5], [-4.12, 4.61, 34.1], [-3.76, 2.89, 32.97], [-5.37, 3.47, 31.76], [-3.1, 7.47, 43.6], [-4.41, 6.34, 41.13], [-2.77, 5.76, 40.0], [-3.1, 7.48, 38.87], [-4.4, 6.34, 36.5], [-3.11, 7.48, 34.13], [-2.8, 5.72, 33.04], [-4.42, 6.38, 31.86], [-7.02, 4.03, 43.6], [-8.33, 2.9, 41.13], [-6.7, 2.33, 40.0], [-7.02, 4.05, 38.87], [-8.32, 2.9, 36.5], [-7.03, 4.06, 34.08], [-6.7, 2.38, 32.98], [-8.33, 2.95, 31.78], [-6.04, 6.89, 43.6], [-7.35, 5.76, 41.13], [-5.72, 5.19, 40.0], [-6.04, 6.91, 38.87], [-7.34, 5.77, 36.5], [-6.06, 6.92, 34.1], [-5.73, 5.2, 32.94], [-7.37, 5.8, 31.83], [-5.06, 1.74, 43.6], [-6.37, 0.61, 41.13], [-4.74, 0.04, 40.0], [-5.06, 1.76, 38.87], [-6.36, 0.61, 36.5], [-5.06, 1.78, 34.11], [-4.73, 0.07, 33.0], [-6.35, 0.65, 31.88], [-9.96, 3.46, 43.6], [-11.27, 2.33, 41.13], [-9.64, 1.76, 40.0], [-9.96, 3.47, 38.87], [-11.26, 2.33, 36.5], [-9.98, 3.48, 34.06], [-9.62, 1.76, 32.91], [-11.25, 2.35, 31.78], [-8.98, 6.32, 43.6], [-10.29, 5.19, 41.13], [-8.66, 4.62, 40.0], [-8.98, 6.34, 38.87], [-10.28, 5.19, 36.5], [-9.0, 6.35, 34.09], [-8.67, 4.63, 32.98], [-10.24, 5.21, 31.72], [-8.0, 1.17, 43.6], [-9.31, 0.04, 41.13], [-7.68, 7.48, 40.0], [-8.0, 1.18, 38.87], [-9.3, 0.04, 36.5], [-8.02, 1.21, 34.09], [-7.69, 7.5, 32.96], [-9.32, 0.02, 31.79], [-12.9, 2.88, 43.6], [-0.49, 1.76, 41.13], [-12.58, 1.18, 40.0], [-12.9, 2.9, 38.87], [-0.48, 1.76, 36.5], [-12.88, 2.89, 34.08], [-12.57, 1.19, 32.89], [-0.52, 1.75, 31.83], [-11.92, 5.75, 43.6], [-13.23, 4.62, 41.13], [-11.6, 4.05, 40.0], [-11.92, 5.76, 38.87], [-13.23, 4.62, 36.5], [-11.9, 5.77, 34.07], [-11.59, 4.05, 32.89], [-13.26, 4.65, 31.87], [-10.94, 0.59, 43.6], [-12.25, 7.48, 41.13], [-10.62, 6.91, 40.0], [-10.94, 0.61, 38.87], [-12.24, 7.49, 36.5], [-10.95, 0.62, 34.07], [-10.6, 6.92, 32.94], [-12.27, 7.47, 31.78], [-1.14, 5.18, 43.6], [-2.45, 4.05, 41.13], [-0.81, 3.47, 40.0], [-1.14, 5.19, 38.87], [-2.44, 4.05, 36.5], [-1.14, 5.2, 34.13], [-0.78, 3.48, 33.01], [-2.41, 4.01, 31.92], [-0.16, 0.02, 43.6], [-1.47, 6.91, 41.13], [-13.56, 6.34, 40.0], [-0.16, 0.04, 38.87], [-1.46, 6.91, 36.5], [-0.15, 0.05, 34.08], [-13.57, 6.36, 32.97], [-1.55, 6.86, 31.87]], "largest_force_eV_per_A": 0.039}, "notes_on_the_results": {"warnings": ["The joined cell has rearranged, moving an atom of Te in Ga₂Te₅ by 1.9 Å, and another search could end elsewhere.", "The crystals have begun to react or mix, and the values include that. These atoms have lost at least half of their shortest bonds to their own crystal, and are bonded to the other: 1 Te of Ga₂Te₅ (from Ga to Ti)."]}, "run_times": ["structure search with the learned potential PET-MAD and D3 (196 atoms): 522 s on 16 vCPUs (AMD EPYC).", "r²SCAN+rVV10 potentials and edges of a bulk crystal in our DFT code (7 atoms): 7 s on 16 vCPUs (Intel Xeon).", "HSE06 band edges of a bulk crystal in our DFT code (7 atoms): 8 s on 16 vCPUs (AMD EPYC).", "r²SCAN+rVV10 relaxation of a slab in our DFT code, 3 runs (84 to 196 atoms): 98 to 722 s each on 16 vCPUs (AMD EPYC).", "r²SCAN+rVV10 single point of a slab in our DFT code, 3 runs (84 to 196 atoms): 122 to 433 s each on 16 vCPUs (AMD EPYC, Intel Xeon)."]}